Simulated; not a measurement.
{"formula": "IrSiS", "space_group": "P2_1/c", "property": "infrared spectrum", "method": {"name": "r²SCAN, from the harmonic vibrations at Γ and the Born charges", "program": "dft", "known_error": "In our tests of r²SCAN on 200 measured infrared and Raman lines of 41 crystals, half of the frequencies were within 1.6% and nine in ten within 7%, soft ones worst, but no intensity was compared with a measurement."}, "notes": ["By symmetry, the optical modes are 9Ag + 9Bg, seen in Raman spectra alone; and 8Au + 7Bu, seen in infrared spectra alone.", "Only a few kinds of bond are examined in naming a mode's motion, so it may also stretch others.", "The lines are at their harmonic, transverse frequencies. Stability away from Γ wasn't calculated. Intensities are areas, averaged over directions and for a mole of the formula as it's written. A relative one has the largest as 100, and is null where symmetry forbids the line. Brackets give the direction of the field that is absorbed. Only the main shares of the kinetic energy are given.", "The values leave out spin–orbit coupling.", "The remaining notes are on the crystal's structure and ground state.", "The gap in r²SCAN is typically 20 to 30% too narrow, by our tests."], "values": {"infrared_active_lines": 15, "strongest_line_cm-1": 376, "its_intensity_km_per_mol": 384, "total_intensity_km_per_mol": 1324, "highest_polar_longitudinal_frequency_cm-1": 497, "lines": [{"frequency_cm-1": 119, "symmetry": "Bg", "relative_intensity": null, "raman_active": true, "kinetic_energy": "Ir 86%"}, {"frequency_cm-1": 123, "symmetry": "Ag", "relative_intensity": null, "raman_active": true, "kinetic_energy": "Ir 87%"}, {"frequency_cm-1": 128, "symmetry": "Au (∥ b)", "relative_intensity": 0, "raman_active": false, "kinetic_energy": "Ir 92%"}, {"frequency_cm-1": 141, "symmetry": "Bg", "relative_intensity": null, "raman_active": true, "kinetic_energy": "Ir 90%"}, {"frequency_cm-1": 145, "symmetry": "Ag", "relative_intensity": null, "raman_active": true, "kinetic_energy": "Ir 89%"}, {"frequency_cm-1": 145, "symmetry": "Au (∥ b)", "relative_intensity": 2, "raman_active": false, "kinetic_energy": "Ir 93%"}, {"frequency_cm-1": 160, "symmetry": "Bu (⊥ b)", "relative_intensity": 0, "raman_active": false, "kinetic_energy": "Ir 97%"}, {"frequency_cm-1": 188, "symmetry": "Ag", "relative_intensity": null, "raman_active": true, "kinetic_energy": "Ir 95%"}, {"frequency_cm-1": 194, "symmetry": "Bg", "relative_intensity": null, "raman_active": true, "kinetic_energy": "Ir 97%"}, {"frequency_cm-1": 269, "symmetry": "Bu (⊥ b)", "relative_intensity": 11, "raman_active": false, "kinetic_energy": "S 69%, Ir 19%"}, {"frequency_cm-1": 270, "symmetry": "Ag", "relative_intensity": null, "raman_active": true, "kinetic_energy": "S 52%, Si 35%"}, {"frequency_cm-1": 275, "symmetry": "Au (∥ b)", "relative_intensity": 13, "raman_active": false, "kinetic_energy": "S 66%, Si 26%"}, {"frequency_cm-1": 280, "symmetry": "Bg", "relative_intensity": null, "raman_active": true, "kinetic_energy": "S 47%, Si 38%"}, {"frequency_cm-1": 289, "symmetry": "Au (∥ b)", "relative_intensity": 8, "raman_active": false, "kinetic_energy": "S 71%, Ir 18%"}, {"frequency_cm-1": 301, "symmetry": "Bu (⊥ b)", "relative_intensity": 11, "raman_active": false, "kinetic_energy": "S 73%, Si 22%"}, {"frequency_cm-1": 301, "symmetry": "Ag", "relative_intensity": null, "raman_active": true, "kinetic_energy": "S 87%"}, {"frequency_cm-1": 310, "symmetry": "Au (∥ b)", "relative_intensity": 0, "raman_active": false, "kinetic_energy": "S 91%"}, {"frequency_cm-1": 310, "symmetry": "Bg", "relative_intensity": null, "raman_active": true, "kinetic_energy": "S 93%"}, {"frequency_cm-1": 312, "symmetry": "Bu (⊥ b)", "relative_intensity": 20, "raman_active": false, "kinetic_energy": "S 75%"}, {"frequency_cm-1": 326, "symmetry": "Bg", "relative_intensity": null, "raman_active": true, "kinetic_energy": "Si 61%, S 33%", "motion": "stretches Ir–Si"}, {"frequency_cm-1": 334, "symmetry": "Ag", "relative_intensity": null, "raman_active": true, "kinetic_energy": "S 55%, Si 40%"}, {"frequency_cm-1": 335, "symmetry": "Ag", "relative_intensity": null, "raman_active": true, "kinetic_energy": "Si 51%, S 46%"}, {"frequency_cm-1": 353, "symmetry": "Bg", "relative_intensity": null, "raman_active": true, "kinetic_energy": "S 63%, Si 36%"}, {"frequency_cm-1": 358, "symmetry": "Au (∥ b)", "relative_intensity": 3, "raman_active": false, "kinetic_energy": "Si 92%", "motion": "stretches Ir–Si"}, {"frequency_cm-1": 376, "symmetry": "Bu (⊥ b)", "relative_intensity": 100, "raman_active": false, "kinetic_energy": "Si 88%", "motion": "stretches Ir–Si"}, {"frequency_cm-1": 391, "symmetry": "Ag", "relative_intensity": null, "raman_active": true, "kinetic_energy": "Si 54%, S 46%", "motion": "stretches Si–S"}, {"frequency_cm-1": 398, "symmetry": "Bu (⊥ b)", "relative_intensity": 33, "raman_active": false, "kinetic_energy": "Si 51%, S 48%", "motion": "stretches Si–S"}, {"frequency_cm-1": 402, "symmetry": "Au (∥ b)", "relative_intensity": 34, "raman_active": false, "kinetic_energy": "Si 55%, S 44%", "motion": "stretches Si–S"}, {"frequency_cm-1": 431, "symmetry": "Bg", "relative_intensity": null, "raman_active": true, "kinetic_energy": "Si 53%, S 46%", "motion": "stretches Si–S"}, {"frequency_cm-1": 462, "symmetry": "Ag", "relative_intensity": null, "raman_active": true, "kinetic_energy": "Si 96%", "motion": "stretches Ir–Si"}, {"frequency_cm-1": 469, "symmetry": "Bu (⊥ b)", "relative_intensity": 66, "raman_active": false, "kinetic_energy": "Si 91%", "motion": "stretches Ir–Si"}, {"frequency_cm-1": 473, "symmetry": "Au (∥ b)", "relative_intensity": 42, "raman_active": false, "kinetic_energy": "Si 92%", "motion": "stretches Ir–Si"}, {"frequency_cm-1": 526, "symmetry": "Bg", "relative_intensity": null, "raman_active": true, "kinetic_energy": "Si 92%", "motion": "stretches Ir–Si"}]}, "structure": {"cell": {"a": 5.861, "b": 5.896, "c": 5.954, "beta": 111.6}, "sites": [["Ir", "4e", 0.2283, 0.005, 0.2079], ["Si", "4e", 0.1606, 0.1304, 0.8164], ["S", "4e", 0.3392, 0.6126, 0.1355]], "relaxed_in": "r²SCAN", "starting_structure": "a guess, made by putting other elements into another crystal's structure, and relaxing or resizing it with learned potentials"}, "ground_state": {"method": "r²SCAN", "program": "dft", "energy_above_hull_meV_per_atom": 0, "magnetic_order": "none"}, "notes_on_the_results": {"notes": ["The Born charges, as means over directions and each element's atoms, are −3.00 for Ir, 3.33 for Si and −0.33 for S. A line's dipole needn't follow from the mean Born charges, since their principal values run from −3.42 to −2.39 for Ir and from −0.74 to 0.02 for S."]}, "run_times": {"this_property": ["r²SCAN DFPT Γ-point phonons, permittivity and Born charges with their ground state (12 atoms, 128 k-points, further k-points of its own for the field's response): 1.7 min on 16 vCPUs (AMD EPYC)."]}}